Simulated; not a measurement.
{"series": "The slip by 1/3[1 1 -2 0] on (0 0 0 1) in corundum-type crystals", "what_changes": "the crystal", "about": "These values are gathered from the members' own records, and the series may have further members that aren't given here. A pair of members is compared in the methods that have both. The methods disagree on it if two put it in opposite orders, each by more than any stated margin, and it's otherwise too close to tell if one is within that margin. Signs are counted likewise. A percentage is null where the mean size is within the margin. Agreement between methods doesn't show that they're right.", "quantities": [{"quantity": "the highest energy on the straight path, in mJ/m²", "methods_and_checks": ["r²SCAN relaxed a member in the DFT code, with plane waves and PAW, and any other functional is a single point on that structure, scaled to its own volume but for HSE06 and TASK. The energy of slip hasn't been checked against measurements."], "members": [{"member": "Al2O3", "note": "The free path has a cusp or a jump between two of its points, so its true top may lie between them.", "r2SCAN": 4031.0, "HSE06": 3853.0, "PBEsol": 3891.0, "LDA": 4336.0}, {"member": "Ga2O3", "r2SCAN": 2627.0, "HSE06": 2439.0, "PBEsol": 2434.0, "LDA": 2803.0}], "agreement": {"margin": 5.0, "all methods": {"on_each_member's_sign": {"agree": 2, "disagree": 0}, "on_each_pair's_order": {"agree": 1, "disagree": 0}}, "HSE06 against r2SCAN": {"on_each_member's_sign": {"agree": 2, "disagree": 0}, "on_each_pair's_order": {"agree": 1, "disagree": 0}, "mean_difference": -183.0, "mean_absolute_difference_as_percent_of_the_mean_size": 5.5, "mean_absolute_difference_in_changes_between_members_as_percent_of_their_mean_size": 0.7}, "PBEsol against r2SCAN": {"on_each_member's_sign": {"agree": 2, "disagree": 0}, "on_each_pair's_order": {"agree": 1, "disagree": 0}, "mean_difference": -166.0, "mean_absolute_difference_as_percent_of_the_mean_size": 5.0, "mean_absolute_difference_in_changes_between_members_as_percent_of_their_mean_size": 3.8}, "LDA against r2SCAN": {"on_each_member's_sign": {"agree": 2, "disagree": 0}, "on_each_pair's_order": {"agree": 1, "disagree": 0}, "mean_difference": 240.0, "mean_absolute_difference_as_percent_of_the_mean_size": 7.2, "mean_absolute_difference_in_changes_between_members_as_percent_of_their_mean_size": 9.2}}}]}